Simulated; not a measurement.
{"material": "I4/mmm WSi₂(001) on Ia-3 Mg₃P₂(110)", "family": "metals on semiconductors and insulators", "design": {"substrate": "Mg3P2", "film": "WSi2", "fit": 1}, "method": "One abrupt interface between two stoichiometric slabs in vacuum, at 0 K, with the film strained to the substrate. Indices are on the axes of each space group's standard setting. Each crystal was relaxed beforehand in r²SCAN+rVV10 in VASP. The learned potential PET-MAD ranked its faces and endings, and with D3 chose the arrangement, and but for magnetic metals and some other magnets set the film's thinning and inner displacements and each slab's far face, which DFT holds as they are. r²SCAN+rVV10 in our DFT code (PAW, 480 eV, dipole correction) relaxed up to 6 Å on each side of the interface, and the same atoms of each slab alone, for up to three pairs of endings. The values are those of the pair with the highest work of separation less the cost of its two cuts, which is the potential's less what the bare slabs gain in DFT. Band edges are those of the unstrained bulk crystals in HSE06, plus any spin–orbit shift from r²SCAN in VASP, lined up by the atoms' potentials in each slab's middle, and followed to the interface along any field there.", "check_against_measurements": {"summary": "The barriers were compared with published measurements on 249 pairs, whatever face was measured and with a pair's two barriers related by its measured gap, and were 0.45 eV off for electrons and 0.53 for holes (root mean square), with the largest misses on wide gaps. Their differences between two substrates under one metal beat predicting none, though for electrons only narrowly without the gaps of over 5 eV, but those between two metals on one substrate didn't: they were 0.44 eV off against 0.38, though 70% of those measured at 0.2 eV or more had the right sign. The works were compared with those of 62 pairs, mostly from liquid drops on ceramics or glass and then raised by 28% (the median by which the solid metals' calculated surface energies exceed their liquids' measured surface tensions), and were 0.76 J/m² too high on average, most of all on nitrides, SiC and diamond, and their differences were worse than predicting none (1.04 against 0.54 J/m²). The dipole is unchecked. Where two metals' barriers were calculated to differ by 0.65 eV or more, the measured difference was typically a third of that, so a ranking of metals is the calculation's, and may not hold in real contacts. The 25 electron barriers that were calculated at 0.6 eV or less, with 1.5 eV or more for holes, were 0.5 eV too low on average. About a fifth of the library was added after this comparison: most of its magnets, ordered alloys and semimetals, every crystal of over 24 atoms, and those with Pr, Nd or a noble gas. Eleven electron barriers with those metals, seven of them Cr's, were then 0.77 eV off, or 0.43 without Cr on BN, which was 2.2 eV too low. Three more were stopped unfinished.", "properties": {"electron barrier": {"bar": "missed, with an error in a change of substrate of 0.63 eV, against a bar of 0.40 and 1.31 for predicting no change", "least_change_taken_as_resolved": "0.65 eV"}, "hole barrier": {"bar": "missed, with an error in a change of substrate of 0.80 eV, against a bar of 0.40 and 1.71 for predicting no change", "least_change_taken_as_resolved": "0.8 eV"}}, "failed": {"a barrier's change between two metals on one substrate": "an error of 0.44 eV, against a bar of 0.40 and 0.38 for predicting no change", "work of separation": "an error in a change of 1.04 J/m², against a bar of 0.45 and 0.54 for predicting no change"}}, "known_limit": "Against measurements of liquid metals on crystals with a gap, this method's works of separation did worse than predicting no change. They are those of ideal, clean faces, and can be many times the measured ones, above all on diamond, SiC and nitrides.", "warnings": ["Only those faces of Mg₃P₂ that have small cells were tried, so it may have one of lower energy.", "Nothing tests how far the two crystals would react in time, or whether this interface could be grown. Other faces, endings or oxygen contents can give very different values."], "caution": "Some of these results are doubtful; see the notes after them.", "substrate": {"formula": "Mg3P2", "space_group": "Ia-3", "lattice_lengths_A": [11.969, 11.969, 11.969], "face": "(110)", "cells_in_the_ending": 1, "outer_planes_before_relaxing": "Mg₃P₃, Mg₃P at 0.5 Å, Mg₄P₃ at 2.3 Å, Mg₂P at 2.5 Å", "on_the_relaxed_bare_face": "each element's outermost atom lies at a depth of 0.0 Å for P and 0.2 Å for Mg", "hse06_gap_eV": 2.23, "r2scan_rvv10_gap_without_spin_orbit_coupling_eV": 1.91, "spin_orbit_coupling_included": false, "bare_ionisation_energy_eV": 5.44, "bare_electron_affinity_eV": 3.21}, "film": {"formula": "WSi2", "space_group": "I4/mmm", "lattice_lengths_A": [3.204, 3.204, 7.795], "face": "(001)", "cells_in_the_ending": 1, "outer_planes_before_relaxing": "Si, W at 1.3 Å, Si at 2.6 Å", "on_the_relaxed_bare_face": "each element's outermost atom lies at a depth of 0.0 Å for Si and 1.2 Å for W", "note": "The lattice lengths are the unstrained crystal's, and the bare levels the strained film's.", "bare_work_function_eV": 4.58}, "fit": "19 cells of WSi₂(001) on 2 of Mg₃P₂(110), with [130] along [1-1-1], in 202.6 Å² and 371 atoms; the film is strained by +2.9% and +0.9% in the plane and −0.5% along its normal", "values": {"electron_barrier_eV": 0.78, "hole_barrier_eV": 1.45, "work_of_separation_J_per_m2": 1.52, "shortest_distance_across_A": 2.27, "interface_dipole_eV": 0.59}, "standard_errors": {"work_of_separation_J_per_m2": 0.02, "electron_barrier_eV": 0.16, "hole_barrier_eV": 0.16, "interface_dipole_eV": 0.11, "shortest_distance_across_A": 0.01}, "definitions": {"electron_barrier_eV": "The substrate's conduction edge less the Fermi level.", "hole_barrier_eV": "The Fermi level less the substrate's valence edge.", "work_of_separation_J_per_m2": "The energy to part the interface into two relaxed slabs, with the film still strained.", "shortest_distance_across_A": "The shortest distance between an atom of the substrate and one of the film.", "interface_dipole_eV": "How far joining raises the film's levels against the substrate's, from where a common vacuum level puts them.", "standard_errors": "Rough allowances for tied endings, a field in a slab, charge in r²SCAN's bands or a semimetal's gap on the k-mesh. They aren't statistical, and leave out the method's own error."}, "search": ["the learned potential PET-MAD, with D3's dispersion, relaxed 32 placings of 2 pairs of endings, and has a work of separation of 1.56 J/m² for this one", "Mg₃P₂ ends, before relaxing and in one cell of its face, in Mg₃P₃, Mg₃P at 0.5 Å, Mg₄P₃ at 2.3 Å, Mg₂P at 2.5 Å", "WSi₂ ends, before relaxing and in one cell of its face, in Si, W at 1.3 Å, Si at 2.6 Å"], "other_endings": ["in the same DFT with Mg₃P₂ ending in Mg₄P₃, Mg₂P at 0.4 Å, Mg₃P₃ at 2.2 Å, Mg₃P at 2.5 Å, which ranks 0.04 J/m² behind: electron barrier 0.47 eV, hole barrier 1.76 eV, dipole +0.81 eV and work of separation 1.48 J/m², with a bare ionisation energy of 5.54 eV for Mg₃P₂ and Si–P nearest across (its joined cell's furthest atom, of Mg, moved 1.08 Å; less sure, for the start of a reaction or of mixing)", "another pair of endings ties with the first, in this ranking or in the potential's alone, so its values could have come first"], "bonding": "shortest distance across 2.27 Å (Si–P, the film's atom first); contacts within 1.17 times their covalent radii and 0.7 Å of both atoms' shortest: Si–P 4.9 per nm² at 2.27–2.47 Å, W–P 0.5 per nm² at 2.55 Å, Si–Mg 11.4 per nm² at 2.59–2.90 Å, W–Mg 4.4 per nm² at 2.93–3.34 Å", "structure": {"cell_A": [[10.365, 0.0, 0.0], [3.455, 19.544, 0.0], [0.0, 0.0, 44.8]], "symbols": "P Mg Mg Mg P P Mg Mg Mg P Mg Mg P Mg P P Mg P Mg Mg P Mg Mg Mg P P Mg Mg Mg P Mg Mg P Mg P P Mg P Mg Mg P Mg Mg Mg P P Mg Mg Mg P Mg Mg P Mg P P Mg P Mg Mg P Mg Mg Mg P P Mg Mg Mg P Mg Mg P Mg P P Mg P Mg Mg P Mg Mg Mg P P Mg Mg Mg P Mg Mg P Mg P P Mg P Mg Mg P Mg Mg Mg P P Mg Mg Mg P Mg Mg P Mg P P Mg P Mg Mg P Mg Mg Mg P P Mg Mg Mg P Mg Mg P Mg P P Mg P Mg Mg P Mg Mg Mg P P Mg Mg Mg P Mg Mg P Mg P P Mg P Mg Mg P Mg Mg Mg P P Mg Mg Mg P Mg Mg P Mg P P Mg P Mg Mg P Mg Mg Mg P P Mg Mg Mg P Mg Mg P Mg P P Mg P Mg Mg Si W Si Si W Si Si W Si Si W Si Si W Si Si W Si Si W Si Si W Si Si W Si Si W Si Si W Si Si W Si Si W Si Si W Si Si W Si Si W Si Si W Si Si W Si Si W Si Si W Si Si W Si Si W Si Si W Si Si W Si Si W Si Si W Si Si W Si Si W Si Si W Si Si W Si Si W Si Si W Si Si W Si Si W Si Si W Si Si W Si Si W Si Si W Si Si W Si Si W Si Si W Si Si W Si Si W Si Si W Si Si W Si Si W Si Si W Si Si W Si Si W Si Si W Si Si W Si Si W Si Si W Si Si W Si Si W Si Si W Si Si W Si", "substrate_atoms": 200, "positions_from_the_learned_potential_A": [[1.97, 6.04, 6.69], [6.28, 9.11, 7.08], [5.91, 1.08, 6.98], [4.4, 5.84, 7.08], [4.92, 3.38, 6.96], [8.54, 8.32, 6.88], [7.32, 3.67, 7.44], [2.37, 3.72, 7.34], [9.98, 6.37, 7.22], [8.39, 1.4, 7.11], [9.5, 9.65, 8.72], [2.41, 7.29, 8.83], [5.07, 7.51, 8.83], [9.74, 2.53, 9.0], [8.75, 4.9, 9.05], [8.59, 19.52, 9.09], [7.6, 7.21, 9.03], [1.86, 2.28, 9.3], [4.47, 2.45, 9.34], [7.69, 0.14, 9.34], [8.79, 8.42, 11.01], [7.55, 3.7, 11.06], [4.53, 6.31, 11.03], [9.77, 6.02, 11.14], [1.91, 6.34, 11.2], [8.79, 1.45, 11.2], [2.39, 3.88, 11.29], [11.29, 8.78, 11.34], [0.95, 0.95, 11.35], [5.03, 3.8, 11.39], [4.42, 9.77, 13.03], [7.74, 7.52, 13.08], [8.47, 5.0, 13.1], [4.28, 2.16, 13.25], [5.18, 7.33, 13.3], [1.73, 2.44, 13.3], [9.54, 2.73, 13.36], [1.89, 9.66, 13.5], [2.63, 7.14, 13.52], [5.94, 4.89, 13.58], [8.8, 1.11, 15.22], [2.49, 3.9, 15.28], [9.4, 5.87, 15.28], [1.06, 1.01, 15.34], [8.47, 8.32, 15.42], [5.02, 3.43, 15.42], [10.97, 8.66, 15.5], [5.85, 8.37, 15.56], [6.3, 1.2, 15.56], [1.56, 6.22, 15.62], [6.08, 4.79, 17.26], [9.31, 2.41, 17.31], [1.56, 2.56, 17.34], [2.85, 7.46, 17.48], [5.18, -0.0, 17.54], [8.64, 4.89, 17.54], [4.06, 2.31, 17.59], [5.35, 7.21, 17.74], [7.97, 7.36, 17.76], [11.19, 4.98, 17.81], [5.35, 3.55, 19.45], [10.97, 8.57, 19.51], [1.06, 1.4, 19.51], [6.3, 1.11, 19.57], [8.8, 1.45, 19.65], [1.89, 6.34, 19.65], [5.85, 8.76, 19.74], [7.88, 3.9, 19.79], [4.42, 5.87, 19.79], [8.47, 8.67, 19.85], [0.96, 4.93, 21.49], [4.22, 2.61, 21.49], [4.99, 0.1, 21.58], [7.77, 7.06, 21.75], [1.67, 2.51, 21.74], [5.22, 7.39, 21.86], [2.63, 7.61, 21.85], [8.8, 4.75, 21.96], [9.52, 2.18, 22.0], [2.45, 0.09, 21.95], [1.87, 6.05, 23.75], [6.15, 9.16, 23.68], [5.64, 0.84, 23.9], [4.5, 5.93, 23.83], [4.79, 3.33, 23.88], [8.63, 8.32, 23.94], [7.26, 3.56, 23.56], [2.27, 3.57, 23.99], [9.71, 5.95, 24.09], [8.17, 1.2, 24.0], [10.03, 8.69, 26.04], [2.66, 7.21, 25.93], [5.07, 7.98, 25.62], [9.05, 2.27, 26.1], [7.98, 4.63, 25.71], [1.94, 9.67, 25.64], [7.33, 7.05, 25.75], [1.56, 2.61, 26.23], [5.52, 3.66, 26.22], [10.8, 19.2, 26.1], [8.88, 15.81, 6.69], [13.19, 18.89, 7.08], [2.46, 10.85, 6.98], [11.31, 15.61, 7.08], [11.83, 13.15, 6.96], [5.09, 18.09, 6.88], [3.87, 13.44, 7.44], [9.28, 13.49, 7.34], [6.53, 16.14, 7.22], [4.93, 11.17, 7.11], [6.05, 19.42, 8.72], [9.32, 17.06, 8.83], [11.98, 17.28, 8.83], [6.29, 12.3, 9.0], [5.3, 14.67, 9.05], [12.05, 9.75, 9.09], [4.15, 16.98, 9.03], [8.77, 12.06, 9.3], [11.38, 12.22, 9.34], [4.23, 9.91, 9.34], [5.34, 18.2, 11.01], [4.09, 13.47, 11.06], [11.44, 16.08, 11.03], [6.32, 15.8, 11.14], [8.82, 16.12, 11.2], [5.33, 11.22, 11.2], [9.3, 13.65, 11.29], [7.84, 18.55, 11.34], [7.86, 10.72, 11.35], [11.94, 13.57, 11.39], [11.33, 19.54, 13.03], [4.28, 17.29, 13.08], [5.02, 14.77, 13.1], [11.19, 11.93, 13.25], [12.09, 17.1, 13.3], [8.64, 12.22, 13.3], [6.08, 12.5, 13.36], [8.8, 19.43, 13.5], [9.54, 16.91, 13.52], [12.85, 14.66, 13.58], [5.35, 10.88, 15.22], [9.4, 13.68, 15.28], [5.94, 15.64, 15.28], [7.97, 10.79, 15.34], [5.02, 18.09, 15.42], [11.93, 13.21, 15.42], [7.52, 18.43, 15.5], [12.76, 18.15, 15.56], [2.85, 10.98, 15.56], [8.47, 16.0, 15.62], [2.63, 14.56, 17.26], [5.85, 12.18, 17.31], [8.47, 12.33, 17.34], [9.76, 17.23, 17.48], [1.73, 9.77, 17.54], [5.18, 14.66, 17.54], [10.97, 12.09, 17.59], [12.26, 16.99, 17.74], [4.51, 17.13, 17.76], [7.74, 14.75, 17.81], [12.26, 13.32, 19.45], [7.52, 18.34, 19.51], [7.97, 11.17, 19.51], [2.85, 10.88, 19.57], [5.35, 11.22, 19.65], [8.8, 16.11, 19.65], [12.76, 18.53, 19.74], [4.42, 13.68, 19.79], [11.33, 15.64, 19.79], [5.02, 18.44, 19.85], [7.85, 14.65, 21.5], [11.19, 12.37, 21.5], [11.99, 9.88, 21.56], [4.33, 16.89, 21.78], [8.65, 12.16, 21.77], [12.09, 17.07, 21.73], [9.52, 17.35, 21.85], [5.35, 14.66, 21.88], [6.09, 12.2, 21.9], [9.48, 9.75, 22.06], [8.82, 15.57, 23.65], [12.7, 18.56, 23.63], [2.83, 10.88, 23.54], [11.4, 15.53, 23.61], [11.96, 13.13, 23.83], [4.85, 18.47, 23.83], [4.05, 13.83, 23.88], [9.38, 13.13, 23.98], [6.67, 16.72, 24.43], [5.27, 11.52, 24.12], [2.57, 0.29, 25.61], [9.45, 16.11, 26.03], [11.88, 16.97, 25.61], [6.44, 13.2, 25.91], [4.99, 15.29, 25.72], [8.29, 18.54, 25.66], [3.92, 17.64, 26.09], [9.07, 12.56, 26.59], [11.75, 12.09, 26.15], [4.42, 10.51, 26.21], [10.68, 13.74, 38.11], [8.59, 12.71, 36.88], [10.68, 13.74, 35.62], [8.59, 12.71, 34.33], [10.68, 13.74, 33.06], [8.59, 12.72, 31.77], [10.67, 13.77, 30.46], [8.59, 12.73, 29.2], [10.61, 13.81, 27.95], [11.77, 16.82, 38.11], [9.68, 15.79, 36.88], [11.77, 16.82, 35.62], [9.68, 15.8, 34.33], [11.77, 16.83, 33.06], [9.68, 15.81, 31.76], [11.77, 16.82, 30.44], [9.67, 15.85, 29.13], [11.82, 16.82, 27.88], [4.5, 15.8, 38.11], [12.77, 14.77, 36.88], [4.5, 15.79, 35.62], [12.77, 14.77, 34.33], [4.5, 15.8, 33.06], [12.78, 14.77, 31.75], [4.5, 15.77, 30.46], [12.78, 14.76, 29.21], [4.54, 15.66, 27.92], [7.59, 14.77, 38.11], [5.5, 13.74, 36.88], [7.59, 14.77, 35.62], [5.5, 13.74, 34.33], [7.59, 14.77, 33.06], [5.49, 13.73, 31.76], [7.59, 14.77, 30.47], [5.52, 13.69, 29.22], [7.57, 14.88, 27.95], [9.41, 0.37, 38.11], [10.77, 18.88, 36.88], [9.41, 0.36, 35.62], [10.77, 18.88, 34.33], [9.41, 0.37, 33.06], [10.77, 18.89, 31.76], [9.41, 0.34, 30.47], [10.76, 18.9, 29.2], [9.42, 0.25, 27.94], [5.59, 18.88, 38.11], [3.5, 17.85, 36.88], [5.59, 18.88, 35.62], [3.5, 17.85, 34.33], [5.59, 18.88, 33.06], [3.5, 17.84, 31.77], [5.59, 18.88, 30.49], [3.51, 17.81, 29.19], [5.6, 18.78, 27.98], [8.68, 17.85, 38.11], [6.59, 16.82, 36.88], [8.68, 17.85, 35.62], [6.59, 16.83, 34.33], [8.68, 17.86, 33.06], [6.59, 16.83, 31.78], [8.68, 17.88, 30.46], [6.59, 16.83, 29.27], [8.6, 18.04, 27.9], [10.5, 3.45, 38.11], [8.41, 2.42, 36.88], [10.5, 3.45, 35.62], [8.41, 2.42, 34.33], [10.5, 3.45, 33.06], [8.41, 2.41, 31.77], [10.53, 3.45, 30.52], [8.49, 2.43, 29.2], [10.61, 3.48, 28.04], [3.23, 2.42, 38.11], [1.13, 1.39, 36.88], [3.23, 2.42, 35.62], [1.13, 1.4, 34.33], [3.22, 2.43, 33.06], [1.13, 1.38, 31.78], [3.23, 2.46, 30.5], [1.14, 1.37, 29.27], [3.13, 2.48, 27.99], [6.32, 1.39, 38.11], [4.22, 0.36, 36.88], [6.32, 1.39, 35.62], [4.23, 0.37, 34.33], [6.32, 1.4, 33.06], [4.23, 0.38, 31.76], [6.32, 1.42, 30.43], [4.19, 0.43, 29.24], [6.4, 1.48, 27.88], [1.23, 6.54, 38.11], [9.5, 5.51, 36.88], [1.23, 6.54, 35.62], [9.5, 5.51, 34.33], [1.22, 6.54, 33.06], [9.5, 5.51, 31.79], [1.22, 6.57, 30.48], [9.54, 5.5, 29.29], [11.44, 6.59, 27.92], [4.32, 5.51, 38.11], [2.22, 4.48, 36.88], [4.32, 5.51, 35.62], [2.23, 4.48, 34.33], [4.31, 5.51, 33.06], [2.23, 4.5, 31.79], [4.34, 5.52, 30.46], [2.23, 4.51, 29.29], [4.33, 5.57, 27.91], [7.41, 4.48, 38.11], [5.32, 3.45, 36.88], [7.41, 4.48, 35.62], [5.32, 3.45, 34.33], [7.41, 4.48, 33.06], [5.33, 3.46, 31.76], [7.42, 4.45, 30.48], [5.34, 3.47, 29.15], [7.58, 4.53, 27.95], [2.32, 9.62, 38.11], [10.59, 8.59, 36.88], [2.32, 9.62, 35.62], [10.59, 8.6, 34.33], [2.31, 9.63, 33.06], [10.59, 8.61, 31.78], [2.3, 9.63, 30.47], [10.56, 8.63, 29.23], [2.25, 9.63, 27.92], [5.41, 8.59, 38.11], [3.32, 7.57, 36.88], [5.41, 8.59, 35.62], [3.32, 7.57, 34.33], [5.41, 8.6, 33.06], [3.32, 7.57, 31.77], [5.39, 8.58, 30.46], [3.27, 7.55, 29.22], [5.34, 8.41, 27.9], [8.5, 7.57, 38.11], [6.41, 6.54, 36.88], [8.5, 7.57, 35.62], [6.41, 6.54, 34.33], [8.5, 7.57, 33.06], [6.41, 6.53, 31.78], [8.5, 7.56, 30.49], [6.43, 6.52, 29.26], [8.53, 7.49, 28.0], [3.41, 12.71, 38.11], [11.68, 11.68, 36.88], [3.41, 12.71, 35.62], [11.68, 11.68, 34.33], [3.41, 12.71, 33.06], [11.68, 11.69, 31.77], [3.41, 12.69, 30.44], [11.65, 11.7, 29.23], [3.43, 12.68, 27.89], [6.5, 11.68, 38.11], [4.41, 10.65, 36.88], [6.5, 11.68, 35.62], [4.41, 10.65, 34.33], [6.5, 11.68, 33.06], [4.39, 10.64, 31.76], [6.5, 11.65, 30.48], [4.37, 10.58, 29.18], [6.46, 11.54, 27.98], [9.59, 10.65, 38.11], [7.5, 9.62, 36.88], [9.59, 10.65, 35.62], [7.5, 9.63, 34.33], [9.59, 10.65, 33.06], [7.49, 9.62, 31.76], [9.57, 10.67, 30.48], [7.49, 9.6, 29.22], [9.59, 10.7, 27.96]], "relaxed_positions_A": [[1.97, 6.04, 6.69], [6.28, 9.11, 7.08], [5.91, 1.08, 6.98], [4.4, 5.84, 7.08], [4.92, 3.38, 6.96], [8.54, 8.32, 6.88], [7.32, 3.67, 7.44], [2.37, 3.72, 7.34], [9.98, 6.37, 7.22], [8.39, 1.4, 7.11], [9.5, 9.65, 8.72], [2.41, 7.29, 8.83], [5.07, 7.51, 8.83], [9.74, 2.53, 9.0], [8.75, 4.9, 9.05], [8.59, 19.52, 9.09], [7.6, 7.21, 9.03], [1.86, 2.28, 9.3], [4.47, 2.45, 9.34], [7.69, 0.14, 9.34], [8.79, 8.42, 11.01], [7.55, 3.7, 11.06], [4.53, 6.31, 11.03], [9.77, 6.02, 11.14], [1.91, 6.34, 11.2], [8.79, 1.45, 11.2], [2.39, 3.88, 11.29], [11.29, 8.78, 11.34], [0.95, 0.95, 11.35], [5.03, 3.8, 11.39], [4.42, 9.77, 13.03], [7.74, 7.52, 13.08], [8.47, 5.0, 13.1], [4.28, 2.16, 13.25], [5.18, 7.33, 13.3], [1.73, 2.44, 13.3], [9.54, 2.73, 13.36], [1.89, 9.66, 13.5], [2.63, 7.14, 13.52], [5.94, 4.89, 13.58], [8.8, 1.11, 15.22], [2.49, 3.9, 15.28], [9.4, 5.87, 15.28], [1.06, 1.01, 15.34], [8.47, 8.32, 15.42], [5.02, 3.43, 15.42], [10.97, 8.66, 15.5], [5.85, 8.37, 15.56], [6.3, 1.2, 15.56], [1.56, 6.22, 15.62], [6.08, 4.79, 17.26], [9.31, 2.41, 17.31], [1.56, 2.56, 17.34], [2.85, 7.46, 17.48], [5.18, 0.0, 17.54], [8.64, 4.89, 17.54], [4.06, 2.31, 17.59], [5.35, 7.21, 17.74], [7.97, 7.36, 17.76], [11.19, 4.98, 17.81], [5.35, 3.55, 19.45], [10.97, 8.57, 19.51], [1.06, 1.4, 19.51], [6.3, 1.11, 19.57], [8.8, 1.45, 19.65], [1.89, 6.34, 19.65], [5.85, 8.76, 19.74], [7.88, 3.9, 19.79], [4.42, 5.87, 19.79], [8.47, 8.67, 19.85], [0.96, 4.92, 21.5], [4.22, 2.62, 21.51], [4.99, 0.1, 21.57], [7.78, 7.06, 21.78], [1.68, 2.51, 21.74], [5.21, 7.4, 21.86], [2.63, 7.61, 21.87], [8.79, 4.75, 21.98], [9.52, 2.18, 22.01], [2.46, 0.1, 21.96], [1.87, 6.0, 23.74], [6.15, 9.15, 23.72], [5.67, 0.84, 23.89], [4.51, 5.92, 23.84], [4.79, 3.32, 23.9], [8.63, 8.33, 23.93], [7.27, 3.57, 23.61], [2.27, 3.51, 24.05], [9.71, 5.95, 24.15], [8.2, 1.22, 24.0], [10.04, 8.76, 26.05], [2.64, 7.14, 25.95], [5.07, 7.93, 25.65], [8.88, 2.29, 26.2], [7.95, 4.69, 25.76], [1.99, 9.65, 25.7], [7.38, 7.14, 25.83], [1.64, 2.61, 26.44], [5.5, 3.66, 26.28], [10.83, 19.2, 26.13], [8.88, 15.81, 6.69], [13.19, 18.89, 7.08], [2.46, 10.85, 6.98], [11.31, 15.61, 7.08], [11.83, 13.15, 6.96], [5.09, 18.09, 6.88], [3.87, 13.44, 7.44], [9.28, 13.49, 7.34], [6.53, 16.14, 7.22], [4.93, 11.17, 7.11], [6.05, 19.42, 8.72], [9.32, 17.06, 8.83], [11.98, 17.28, 8.83], [6.29, 12.3, 9.0], [5.3, 14.67, 9.05], [12.05, 9.75, 9.09], [4.15, 16.98, 9.03], [8.77, 12.06, 9.3], [11.38, 12.22, 9.34], [4.23, 9.91, 9.34], [5.34, 18.2, 11.01], [4.09, 13.47, 11.06], [11.44, 16.08, 11.03], [6.32, 15.8, 11.14], [8.82, 16.12, 11.2], [5.33, 11.22, 11.2], [9.3, 13.65, 11.29], [7.84, 18.55, 11.34], [7.86, 10.72, 11.35], [11.94, 13.57, 11.39], [11.33, 19.54, 13.03], [4.28, 17.29, 13.08], [5.02, 14.77, 13.1], [11.19, 11.93, 13.25], [12.09, 17.1, 13.3], [8.64, 12.22, 13.3], [6.08, 12.5, 13.36], [8.8, 19.43, 13.5], [9.54, 16.91, 13.52], [12.85, 14.66, 13.58], [5.35, 10.88, 15.22], [9.4, 13.68, 15.28], [5.94, 15.64, 15.28], [7.97, 10.79, 15.34], [5.02, 18.09, 15.42], [11.93, 13.21, 15.42], [7.52, 18.43, 15.5], [12.76, 18.15, 15.56], [2.85, 10.98, 15.56], [8.47, 16.0, 15.62], [2.63, 14.56, 17.26], [5.85, 12.18, 17.31], [8.47, 12.33, 17.34], [9.76, 17.23, 17.48], [1.73, 9.77, 17.54], [5.18, 14.66, 17.54], [10.97, 12.09, 17.59], [12.26, 16.99, 17.74], [4.51, 17.13, 17.76], [7.74, 14.75, 17.81], [12.26, 13.32, 19.45], [7.52, 18.34, 19.51], [7.97, 11.17, 19.51], [2.85, 10.88, 19.57], [5.35, 11.22, 19.65], [8.8, 16.11, 19.65], [12.76, 18.53, 19.74], [4.42, 13.68, 19.79], [11.33, 15.64, 19.79], [5.02, 18.44, 19.85], [7.83, 14.68, 21.53], [11.18, 12.39, 21.52], [11.99, 9.89, 21.57], [4.34, 16.89, 21.8], [8.64, 12.18, 21.78], [12.09, 17.06, 21.75], [9.52, 17.36, 21.86], [5.32, 14.64, 21.89], [6.08, 12.2, 21.93], [9.47, 9.77, 22.06], [8.79, 15.6, 23.7], [12.7, 18.56, 23.66], [2.81, 10.87, 23.58], [11.38, 15.53, 23.64], [11.91, 13.11, 23.88], [4.87, 18.49, 23.86], [4.0, 13.86, 23.91], [9.32, 13.14, 24.05], [6.68, 16.79, 24.56], [5.26, 11.53, 24.17], [2.56, 0.27, 25.67], [9.48, 16.08, 26.11], [11.87, 16.96, 25.67], [6.21, 13.25, 26.0], [4.91, 15.39, 25.76], [8.31, 18.61, 25.75], [3.87, 17.72, 26.17], [8.78, 12.64, 26.77], [11.78, 12.07, 26.23], [4.44, 10.44, 26.25], [10.74, 13.73, 38.2], [8.64, 12.7, 36.98], [10.73, 13.73, 35.72], [8.64, 12.7, 34.43], [10.73, 13.73, 33.15], [8.64, 12.7, 31.88], [10.73, 13.76, 30.55], [8.64, 12.72, 29.32], [10.58, 13.74, 28.02], [11.83, 16.81, 38.2], [9.73, 15.78, 36.98], [11.83, 16.81, 35.72], [9.73, 15.79, 34.43], [11.82, 16.82, 33.15], [9.73, 15.8, 31.84], [11.82, 16.81, 30.53], [9.7, 15.82, 29.15], [11.85, 16.91, 27.96], [4.55, 15.78, 38.2], [12.82, 14.76, 36.98], [4.55, 15.78, 35.72], [12.83, 14.76, 34.43], [4.55, 15.79, 33.15], [12.84, 14.76, 31.83], [4.55, 15.77, 30.55], [12.82, 14.76, 29.3], [4.64, 15.73, 27.99], [7.65, 14.76, 38.2], [5.55, 13.73, 36.98], [7.64, 14.76, 35.72], [5.55, 13.73, 34.43], [7.64, 14.76, 33.15], [5.55, 13.72, 31.84], [7.64, 14.75, 30.56], [5.58, 13.67, 29.25], [7.66, 14.72, 28.0], [9.46, 0.36, 38.2], [10.82, 18.87, 36.98], [9.46, 0.35, 35.72], [10.83, 18.87, 34.43], [9.46, 0.36, 33.15], [10.83, 18.89, 31.84], [9.48, 0.34, 30.51], [10.81, 18.91, 29.26], [9.43, 0.25, 27.93], [5.65, 18.87, 38.2], [3.55, 17.84, 36.98], [5.64, 18.87, 35.72], [3.55, 17.84, 34.43], [5.64, 18.87, 33.15], [3.56, 17.84, 31.84], [5.67, 18.88, 30.54], [3.56, 17.8, 29.27], [5.6, 18.75, 28.02], [8.74, 17.84, 38.2], [6.64, 16.81, 36.98], [8.73, 17.84, 35.72], [6.64, 16.82, 34.43], [8.73, 17.84, 33.15], [6.63, 16.82, 31.85], [8.73, 17.86, 30.55], [6.66, 16.8, 29.33], [8.66, 18.02, 27.99], [10.56, 3.44, 38.2], [8.46, 2.41, 36.98], [10.55, 3.44, 35.72], [8.46, 2.41, 34.43], [10.55, 3.44, 33.15], [8.46, 2.4, 31.85], [10.6, 3.44, 30.61], [8.55, 2.44, 29.28], [10.61, 3.48, 28.12], [3.28, 2.41, 38.2], [1.19, 1.38, 36.98], [3.28, 2.41, 35.72], [1.19, 1.39, 34.43], [3.28, 2.41, 33.15], [1.19, 1.37, 31.85], [3.25, 2.45, 30.59], [1.22, 1.39, 29.29], [3.26, 2.52, 28.1], [6.37, 1.38, 38.2], [4.28, 0.35, 36.98], [6.37, 1.38, 35.72], [4.28, 0.36, 34.43], [6.37, 1.39, 33.15], [4.28, 0.36, 31.85], [6.37, 1.41, 30.5], [4.26, 0.4, 29.34], [6.65, 1.53, 27.87], [1.28, 6.53, 38.2], [9.55, 5.5, 36.98], [1.28, 6.53, 35.72], [9.55, 5.5, 34.43], [1.28, 6.53, 33.15], [9.56, 5.5, 31.88], [1.25, 6.57, 30.55], [9.59, 5.5, 29.36], [11.33, 6.67, 27.86], [4.37, 5.5, 38.2], [2.28, 4.47, 36.98], [4.37, 5.5, 35.72], [2.28, 4.47, 34.43], [4.37, 5.5, 33.15], [2.29, 4.49, 31.87], [4.4, 5.51, 30.52], [2.27, 4.5, 29.37], [4.34, 5.54, 27.94], [7.46, 4.47, 38.2], [5.37, 3.44, 36.98], [7.46, 4.47, 35.72], [5.37, 3.44, 34.43], [7.46, 4.47, 33.15], [5.38, 3.44, 31.84], [7.49, 4.45, 30.57], [5.41, 3.42, 29.2], [7.6, 4.51, 28.02], [2.37, 9.61, 38.2], [10.64, 8.58, 36.98], [2.37, 9.61, 35.72], [10.64, 8.59, 34.43], [2.37, 9.62, 33.15], [10.64, 8.59, 31.86], [2.37, 9.62, 30.56], [10.61, 8.63, 29.33], [2.27, 9.62, 28.0], [5.46, 8.58, 38.2], [3.37, 7.55, 36.98], [5.46, 8.58, 35.72], [3.37, 7.56, 34.43], [5.46, 8.59, 33.15], [3.36, 7.55, 31.85], [5.43, 8.56, 30.54], [3.27, 7.52, 29.3], [5.27, 8.34, 27.95], [8.55, 7.56, 38.2], [6.46, 6.53, 36.98], [8.55, 7.55, 35.72], [6.46, 6.53, 34.43], [8.55, 7.56, 33.15], [6.46, 6.53, 31.85], [8.55, 7.55, 30.56], [6.48, 6.52, 29.32], [8.73, 7.47, 28.01], [3.46, 12.7, 38.2], [11.73, 11.67, 36.98], [3.46, 12.7, 35.72], [11.73, 11.67, 34.43], [3.46, 12.7, 33.15], [11.73, 11.68, 31.85], [3.47, 12.68, 30.48], [11.71, 11.73, 29.26], [3.56, 12.59, 27.9], [6.55, 11.67, 38.2], [4.46, 10.64, 36.98], [6.55, 11.67, 35.72], [4.46, 10.64, 34.43], [6.55, 11.67, 33.15], [4.44, 10.63, 31.84], [6.52, 11.62, 30.55], [4.44, 10.55, 29.23], [6.58, 11.6, 28.05], [9.65, 10.64, 38.2], [7.55, 9.61, 36.98], [9.64, 10.64, 35.72], [7.55, 9.61, 34.43], [9.64, 10.64, 33.15], [7.54, 9.61, 31.85], [9.62, 10.65, 30.57], [7.54, 9.58, 29.3], [9.63, 10.7, 28.04]], "largest_force_eV_per_A": 0.061}, "notes_on_the_results": {"warnings": ["The joined cell has rearranged, moving an atom of Mg in Mg₃P₂ by 1.5 Å, and another search could end elsewhere."]}, "run_times": ["structure search with the learned potential PET-MAD and D3 (371 atoms): 870 s on 16 vCPUs (AMD EPYC).", "r²SCAN+rVV10 potentials and edges of a bulk crystal in our DFT code (40 atoms): 16 s on 16 vCPUs (Intel Xeon).", "HSE06 band edges of a bulk crystal in our DFT code (40 atoms): 53 s on 16 vCPUs (Intel Xeon).", "r²SCAN+rVV10 relaxation of a slab in our DFT code, 6 runs (171 to 371 atoms): 198 to 4,093 s each on 16 vCPUs (AMD EPYC).", "r²SCAN+rVV10 single point of a slab in our DFT code, 2 runs (371 atoms): 541 to 555 s each on 60 vCPUs (AMD EPYC).", "r²SCAN+rVV10 single point of a slab in our DFT code, 3 runs (171 to 200 atoms): 83 to 268 s each on 16 vCPUs (AMD EPYC)."]}